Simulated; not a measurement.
{"series": "Adsorption of AlMe2(OiPr) on bixbyite Y₂O₃(111)", "what_changes": "how the surface is ended", "about": "These values are gathered from the members' own records, and the series may have further members that aren't given here. A pair of members is compared in the methods that have both. The methods disagree on it if two put it in opposite orders, each by more than any stated margin, and it's otherwise too close to tell if one is within that margin. Signs are counted likewise. A percentage is null where the mean size is within the margin. Agreement between methods doesn't show that they're right.", "quantities": [{"quantity": "adsorption energy, in eV", "methods_and_checks": ["Plane-wave PAW DFT, with one adsorbate in a periodic slab's cell. A learned potential proposed the poses, r²SCAN+rVV10 relaxed the best, and the other functionals took its lowest structure, which they relaxed again on metals and left as it was elsewhere, so another form may be lower in them. Each value is for the lowest structure found in which the adsorbate stays whole, counted from the clean slab and the free adsorbate, and is negative for binding. A member that reacted in every start, or in effect in its lowest structure, is missing. Reactions weren't searched for and no barrier was calculated, so a member with no remark on a lower product may be only metastable too. Members can also differ in their cell, as each one's coverage shows, and unlike surfaces in their slab's thickness and in how fully they're ended."], "members": [{"member": "bare bixbyite Y₂O₃(111)", "note": "0.5 per nm²; O bonded to the surface's Y at 2.38 Å; counted from the monomer, though its vapour can be largely dimers; its class is unchecked against measurements", "r²SCAN+rVV10": -3.78, "rev-vdW-DF2": -3.33, "RPBE-D3": -3.27, "HSE06-D3": -4.0, "ωB97M-V": -3.86}, {"member": "fluorinated bixbyite Y₂O₃(111), with 3.1 bridging F per nm²", "note": "0.5 per nm²; O bonded to the surface's Y at 2.34 Å; counted from the monomer, though its vapour can be largely dimers; its class is unchecked against measurements", "r²SCAN+rVV10": -3.4, "rev-vdW-DF2": -2.94, "RPBE-D3": -2.83, "HSE06-D3": -3.6, "ωB97M-V": -3.46}, {"member": "hydroxylated bixbyite Y₂O₃(111), with 3.1 bridging OH per nm²", "note": "0.5 per nm²; O bonded to the surface's Y at 2.40 Å; counted from the monomer, though its vapour can be largely dimers; its class is unchecked against measurements", "r²SCAN+rVV10": -3.59, "rev-vdW-DF2": -3.1, "RPBE-D3": -3.06, "HSE06-D3": -3.77, "ωB97M-V": -3.64}], "agreement": {"margin": 0.05, "all methods": {"on_each_member's_sign": {"agree": 3, "disagree": 0}, "on_each_pair's_order": {"agree": 3, "disagree": 0}}, "rev-vdW-DF2 against r²SCAN+rVV10": {"on_each_member's_sign": {"agree": 3, "disagree": 0}, "on_each_pair's_order": {"agree": 3, "disagree": 0}, "mean_difference": 0.467, "mean_absolute_difference_as_percent_of_the_mean_size": 13.0, "mean_absolute_difference_in_changes_between_members_as_percent_of_their_mean_size": 10.5}, "RPBE-D3 against r²SCAN+rVV10": {"on_each_member's_sign": {"agree": 3, "disagree": 0}, "on_each_pair's_order": {"agree": 3, "disagree": 0}, "mean_difference": 0.537, "mean_absolute_difference_as_percent_of_the_mean_size": 14.9, "mean_absolute_difference_in_changes_between_members_as_percent_of_their_mean_size": 15.8}, "HSE06-D3 against r²SCAN+rVV10": {"on_each_member's_sign": {"agree": 3, "disagree": 0}, "on_each_pair's_order": {"agree": 3, "disagree": 0}, "mean_difference": -0.2, "mean_absolute_difference_as_percent_of_the_mean_size": 5.6, "mean_absolute_difference_in_changes_between_members_as_percent_of_their_mean_size": 10.5}, "ωB97M-V against r²SCAN+rVV10": {"on_each_member's_sign": {"agree": 3, "disagree": 0}, "on_each_pair's_order": {"agree": 3, "disagree": 0}, "mean_difference": -0.0633, "mean_absolute_difference_as_percent_of_the_mean_size": 1.8, "mean_absolute_difference_in_changes_between_members_as_percent_of_their_mean_size": 7.9}}}]}